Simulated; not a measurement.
{"series": "Paramagnetic Ru on a cation's site, where that cation's formal charge and the defect's charge add to +2, with S = 2", "what_changes": "the host or the site, and with them perhaps the atom that holds the spin", "about": "These values are gathered from the members' own records, and the series may have further members that aren't given here. A pair of members is compared in the methods that have both. The methods disagree on it if two put it in opposite orders, each by more than any stated margin, and it's otherwise too close to tell if one is within that margin. Signs are counted likewise. A percentage is null where the mean size is within the margin. Agreement between methods doesn't show that they're right.", "quantities": [{"quantity": "the isotropic hyperfine coupling of ¹⁰¹Ru, in MHz", "methods_and_checks": ["These are calculated by DFT in VASP, in HSE06, a dielectric-dependent PBE0, r²SCAN and PBEsol, all at HSE06's static structure, with no spin–orbit coupling. Even in the hybrids, a small isotropic part can be off by tens of per cent or more for that reason, as each record's tests on radicals show. Each cell has one k-point. For the same spin density a coupling goes as 1/S. Against measured couplings, HSE06's median error in size was 7% for nuclei other than transition-metal guests' own, which passed our check, and 39% for those, which missed it: d³ and d⁵ ions were too small, and the d⁷ and d⁸ ions of Co, Ni and Cu too large."], "members": [{"member": "Ru_Ga(-1) in wurtzite GaN", "note": "another state is close", "HSE06": 63.9, "DD-PBE0": 60.5, "r²SCAN": 68.9, "PBEsol": 35.2}, {"member": "Ru_Zn(0) in wurtzite ZnO", "HSE06": 76.9, "DD-PBE0": 77.3, "r²SCAN": 82.7, "PBEsol": 41.4}], "agreement": {"margin": 1.0, "all methods": {"on_each_member's_sign": {"agree": 2, "disagree": 0}, "on_each_pair's_order": {"agree": 1, "disagree": 0}}, "DD-PBE0 against HSE06": {"on_each_member's_sign": {"agree": 2, "disagree": 0}, "on_each_pair's_order": {"agree": 1, "disagree": 0}, "mean_difference": -1.5, "mean_absolute_difference_as_percent_of_the_mean_size": 2.7, "mean_absolute_difference_in_changes_between_members_as_percent_of_their_mean_size": 29.2}, "r²SCAN against HSE06": {"on_each_member's_sign": {"agree": 2, "disagree": 0}, "on_each_pair's_order": {"agree": 1, "disagree": 0}, "mean_difference": 5.4, "mean_absolute_difference_as_percent_of_the_mean_size": 7.7, "mean_absolute_difference_in_changes_between_members_as_percent_of_their_mean_size": 6.2}, "PBEsol against HSE06": {"on_each_member's_sign": {"agree": 2, "disagree": 0}, "on_each_pair's_order": {"agree": 1, "disagree": 0}, "mean_difference": -32.1, "mean_absolute_difference_as_percent_of_the_mean_size": 45.6, "mean_absolute_difference_in_changes_between_members_as_percent_of_their_mean_size": 52.3}}}, {"quantity": "the net spin in the space that is nearer to the guest than to any other atom, in electrons", "methods_and_checks": ["These are calculated by DFT in VASP, in HSE06, a dielectric-dependent PBE0, r²SCAN and PBEsol, all at HSE06's static structure, with no spin–orbit coupling. Even in the hybrids, a small isotropic part can be off by tens of per cent or more for that reason, as each record's tests on radicals show. Each cell has one k-point. For the same spin density a coupling goes as 1/S. Against measured couplings, HSE06's median error in size was 7% for nuclei other than transition-metal guests' own, which passed our check, and 39% for those, which missed it: d³ and d⁵ ions were too small, and the d⁷ and d⁸ ions of Co, Ni and Cu too large."], "members": [{"member": "Ru_Ga(-1) in wurtzite GaN", "note": "another state is close", "HSE06": 3.052, "DD-PBE0": 2.998, "r²SCAN": 2.95, "PBEsol": 2.767}, {"member": "Ru_Zn(0) in wurtzite ZnO", "HSE06": 3.268, "DD-PBE0": 3.256, "r²SCAN": 3.177, "PBEsol": 3.111}], "agreement": {"margin": 0.02, "all methods": {"on_each_member's_sign": {"agree": 2, "disagree": 0}, "on_each_pair's_order": {"agree": 1, "disagree": 0}}, "DD-PBE0 against HSE06": {"on_each_member's_sign": {"agree": 2, "disagree": 0}, "on_each_pair's_order": {"agree": 1, "disagree": 0}, "mean_difference": -0.033, "mean_absolute_difference_as_percent_of_the_mean_size": 1.0, "mean_absolute_difference_in_changes_between_members_as_percent_of_their_mean_size": 19.4}, "r²SCAN against HSE06": {"on_each_member's_sign": {"agree": 2, "disagree": 0}, "on_each_pair's_order": {"agree": 1, "disagree": 0}, "mean_difference": -0.0965, "mean_absolute_difference_as_percent_of_the_mean_size": 3.1, "mean_absolute_difference_in_changes_between_members_as_percent_of_their_mean_size": 5.1}, "PBEsol against HSE06": {"on_each_member's_sign": {"agree": 2, "disagree": 0}, "on_each_pair's_order": {"agree": 1, "disagree": 0}, "mean_difference": -0.221, "mean_absolute_difference_as_percent_of_the_mean_size": 7.0, "mean_absolute_difference_in_changes_between_members_as_percent_of_their_mean_size": 59.3}}}]}